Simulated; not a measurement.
{"material": "I-42m Cu₂CdGeTe₄(110) on P2₁/c As₂S₃(010)", "family": "junctions of semiconductors and insulators", "design": {"substrate": "As2S3", "film": "Cu2CdGeTe4", "fit": 1}, "method": "One abrupt interface between two stoichiometric slabs in vacuum, at 0 K, with the film strained to the substrate. Indices are on the axes of each space group's standard setting. Each crystal was relaxed beforehand in r²SCAN+rVV10 in VASP. The learned potential PET-MAD ranked its faces and endings, and with D3 chose the arrangement, and but for magnetic metals and some other magnets set the film's thinning and inner displacements and each slab's far face, which DFT holds as they are. r²SCAN+rVV10 in our DFT code (PAW, 480 eV, dipole correction) relaxed up to 6 Å on each side of the interface, and the same atoms of each slab alone, for up to three pairs of endings. The values are those of the pair with the highest work of separation less the cost of its two cuts, which is the potential's less what the bare slabs gain in DFT. Band edges are those of the unstrained bulk crystals in HSE06, plus any spin–orbit shift from r²SCAN in VASP, lined up by the atoms' potentials in each slab's middle, and followed to the interface along any field there.", "check_against_measurements": {"summary": "The valence offsets were compared with published measurements on 103 pairs, whatever face was measured, and the conduction offsets on 40, many of them derived from measured gaps. They were 0.91 and 0.93 eV off (root mean square). Half of the valence offsets were within 0.38 eV, but 19 missed by over 1 eV, and the worst by 3.9 eV. Sorted afterwards, those with a face that is said to be made neutral by a partly filled plane, or with a warning of a field, did no better than predicting no change, and those with a gap of over 6 eV were about 1.2 eV off. The work and the dipole are unchecked. About a fifth of the library was added after this comparison: most of its magnets, ordered alloys and semimetals, every crystal of over 24 atoms, and those with Pr, Nd or a noble gas.", "properties": {"valence offset": {"bar": "missed, with a mean error in a change of 0.92 eV, against a bar of 0.35 and 1.76 for predicting no change", "least_change_taken_as_resolved": "0.95 eV"}, "conduction offset": {"bar": "missed, with a mean error in a change of 0.70 eV, against a bar of 0.35 and 1.42 for predicting no change", "least_change_taken_as_resolved": "0.95 eV"}}}, "known_limit": "Our DFT code often warns that a k-mesh, which is shifted off Γ, lacks the crystal's symmetry. For 107 bulk crystals with that warning, the HSE06 gaps were within 0.1 eV of VASP's. Its effect on the slabs is untested.", "warnings": ["Spin–orbit coupling may close or invert Cu₂CdGeTe₄'s gap, which these edges don't allow for, so they may be out by a few tenths of an eV.", "Nothing tests how far the two crystals would react in time, or whether this interface could be grown. Other faces, endings or oxygen contents can give very different values."], "caution": "Some of these results are doubtful; see the notes after them.", "substrate": {"formula": "As2S3", "space_group": "P2_1/c", "lattice_lengths_A": [4.258, 9.609, 12.206], "face": "(010)", "cells_in_the_ending": 1, "outer_planes_before_relaxing": "S₂, As₂S at 0.9 Å, As₂S at 2.0 Å, S₂ at 2.7 Å", "on_the_relaxed_bare_face": "each element's outermost atom lies at a depth of 0.0 Å for S and 0.7 Å for As", "hse06_gap_eV": 2.7, "r2scan_rvv10_gap_without_spin_orbit_coupling_eV": 2.06, "spin_orbit_coupling_included": true, "bare_ionisation_energy_eV": 6.29, "bare_electron_affinity_eV": 3.59}, "film": {"formula": "Cu2CdGeTe4", "space_group": "I-42m", "lattice_lengths_A": [6.153, 6.153, 11.938], "face": "(110)", "cells_in_the_ending": 1, "outer_planes_before_relaxing": "CuTe, CdGeTe₂ at 2.2 Å (the cut goes through a plane of Cu₂Te₂, and leaves it partly filled, with CuTe)", "on_the_relaxed_bare_face": "each element's outermost atom lies at a depth of 0.0 Å for Te, 0.8 Å for Cu, 2.2 Å for Ge and 3.0 Å for Cd", "note": "The lattice lengths are the unstrained crystal's, and the bare levels the strained film's.", "hse06_gap_eV": 0.53, "r2scan_rvv10_gap_without_spin_orbit_coupling_eV": 0.16, "spin_orbit_coupling_included": true, "bare_ionisation_energy_eV": 5.16, "bare_electron_affinity_eV": 4.63}, "fit": "2 cells of Cu₂CdGeTe₄(110) on 2 of As₂S₃(010), with [1-10] along [100], in 97.7 Å² and 176 atoms; the film is strained by −2.1% and −4.0% in the plane and +2.9% along its normal", "values": {"valence_offset_eV": 1.5, "conduction_offset_eV": -0.68, "work_of_separation_J_per_m2": 0.38, "shortest_distance_across_A": 2.23, "interface_dipole_eV": 0.36, "alignment": "straddling (type I), with the lower conduction edge in Cu₂CdGeTe₄ and the higher valence edge in Cu₂CdGeTe₄"}, "standard_errors": {}, "definitions": {"valence_offset_eV": "The film's valence edge less the substrate's.", "conduction_offset_eV": "The film's conduction edge less the substrate's.", "work_of_separation_J_per_m2": "The energy to part the interface into two relaxed slabs, with the film still strained.", "shortest_distance_across_A": "The shortest distance between an atom of the substrate and one of the film.", "interface_dipole_eV": "How far joining raises the film's levels against the substrate's, from where a common vacuum level puts them."}, "search": ["the learned potential PET-MAD, with D3's dispersion, relaxed 32 placings, and has a work of separation of 0.40 J/m² for this one", "As₂S₃ ends, before relaxing and in one cell of its face, in S₂, As₂S at 0.9 Å, As₂S at 2.0 Å, S₂ at 2.7 Å", "Cu₂CdGeTe₄ ends, before relaxing and in one cell of its face, in CuTe, CdGeTe₂ at 2.2 Å (the cut goes through a plane of Cu₂Te₂, and leaves it partly filled, with CuTe)"], "other_endings": [], "bonding": "shortest distance across 2.23 Å (Cu–S, the film's atom first); contacts within 1.17 times their covalent radii and 0.7 Å of both atoms' shortest: Cu–S 2.0 per nm² at 2.23–2.29 Å, Cu–As 1.0 per nm² at 2.45 Å", "structure": {"cell_A": [[8.516, 0.0, 0.0], [-0.088, 11.472, 0.0], [0.0, 0.0, 60.48]], "symbols": "S S As As S S As As S S S S As As S S As As S S S S As As S S As As S S S S As As S S As As S S S S As As S S As As S S S S As As S S As As S S S S As As S S As As S S S S As As S S As As S S Cu Te Cd Ge Te Te Te Cu Cu Te Cd Ge Te Te Te Cu Cu Te Cd Ge Te Te Te Cu Cu Te Cd Ge Te Te Te Cu Cu Te Cd Ge Te Te Te Cu Cu Te Cd Ge Te Te Te Cu Cu Te Cd Ge Te Te Te Cu Cu Te Cd Ge Te Te Te Cu Cu Te Cd Ge Te Te Te Cu Cu Te Cd Ge Te Te Te Cu Cu Te Cd Ge Te Te Te Cu Cu Te Cd Ge Te Te Te Cu", "substrate_atoms": 80, "positions_from_the_learned_potential_A": [[0.11, 9.72, 7.34], [0.16, 4.65, 7.44], [1.6, 11.31, 8.02], [1.66, 3.08, 8.12], [2.47, 7.18, 8.34], [0.38, 1.44, 9.07], [3.75, 8.82, 9.32], [3.77, 5.61, 9.38], [2.23, 10.38, 9.97], [2.28, 4.01, 10.09], [2.02, 7.48, 12.15], [2.08, 1.14, 12.33], [0.55, 5.89, 12.88], [0.57, 2.69, 13.01], [3.93, 10.07, 13.15], [1.84, 4.33, 13.98], [2.65, 8.43, 14.13], [2.72, 0.15, 14.25], [4.16, 6.88, 14.8], [4.2, 1.75, 14.98], [-0.03, 9.72, 16.96], [0.0, 4.6, 17.14], [1.45, 11.32, 17.69], [1.51, 3.04, 17.81], [2.33, 7.14, 17.95], [0.24, 1.4, 18.79], [3.6, 8.78, 18.93], [3.62, 5.58, 19.06], [2.09, 10.33, 19.61], [2.14, 3.99, 19.79], [1.96, 7.51, 21.93], [1.96, 1.08, 22.12], [0.44, 5.9, 22.52], [0.48, 2.67, 22.7], [3.77, 10.04, 23.04], [1.78, 4.34, 23.54], [2.5, 8.37, 23.95], [2.69, 0.23, 24.08], [4.23, 6.92, 24.47], [4.31, 1.72, 24.59], [4.37, 9.72, 7.34], [4.42, 4.65, 7.44], [5.86, 11.31, 8.02], [5.92, 3.08, 8.12], [6.73, 7.18, 8.34], [4.64, 1.44, 9.07], [8.01, 8.82, 9.32], [8.03, 5.61, 9.38], [6.49, 10.38, 9.97], [6.54, 4.01, 10.09], [6.28, 7.48, 12.15], [6.34, 1.14, 12.33], [4.81, 5.89, 12.88], [4.83, 2.69, 13.01], [8.18, 10.07, 13.15], [6.1, 4.33, 13.98], [6.91, 8.43, 14.13], [6.98, 0.15, 14.25], [8.42, 6.88, 14.8], [8.46, 1.75, 14.98], [4.23, 9.72, 16.96], [4.26, 4.6, 17.14], [5.7, 11.32, 17.69], [5.77, 3.04, 17.81], [6.59, 7.14, 17.95], [4.5, 1.4, 18.79], [7.86, 8.78, 18.93], [7.88, 5.58, 19.06], [6.35, 10.33, 19.61], [6.4, 3.99, 19.79], [6.25, 7.45, 21.76], [6.31, 1.14, 21.88], [4.8, 5.88, 22.47], [4.78, 2.66, 22.57], [8.13, 10.05, 22.76], [6.06, 4.3, 23.55], [6.86, 8.44, 23.82], [6.85, 0.12, 23.8], [8.31, 6.81, 24.49], [8.27, 1.76, 24.71], [0.68, 5.16, 52.33], [3.2, 9.41, 53.14], [3.46, 2.0, 50.12], [3.66, 8.25, 50.93], [5.93, 0.85, 50.61], [1.29, 0.69, 51.11], [3.57, 9.71, 48.72], [5.86, 5.59, 48.71], [1.5, 5.26, 48.44], [3.73, 4.1, 48.36], [3.7, 8.26, 46.31], [3.74, 2.51, 46.31], [1.73, 0.88, 46.31], [5.76, 0.88, 46.31], [3.74, 4.05, 44.21], [1.61, 5.4, 44.07], [5.86, 5.4, 44.07], [3.69, 9.79, 43.94], [3.74, 2.52, 41.83], [3.7, 8.24, 41.84], [5.99, 0.88, 41.83], [1.5, 0.88, 41.83], [3.69, 9.78, 39.73], [5.86, 5.4, 39.6], [1.6, 5.4, 39.59], [3.73, 4.05, 39.46], [3.7, 8.26, 37.36], [3.74, 2.51, 37.36], [1.73, 0.88, 37.36], [5.76, 0.88, 37.36], [3.74, 4.05, 35.26], [1.61, 5.4, 35.12], [5.86, 5.4, 35.12], [3.69, 9.79, 34.99], [3.74, 2.52, 32.88], [3.7, 8.24, 32.88], [5.99, 0.88, 32.88], [1.5, 0.88, 32.88], [3.64, 9.79, 30.78], [5.82, 5.43, 30.61], [1.62, 5.54, 30.52], [3.69, 4.06, 30.62], [7.93, 1.94, 29.04], [3.72, 2.5, 28.55], [1.8, 0.71, 28.33], [5.63, 0.77, 28.1], [2.97, 4.06, 26.69], [1.0, 0.23, 25.9], [4.9, 10.9, 52.33], [7.5, 3.68, 53.14], [7.67, 7.74, 50.12], [7.96, 2.51, 50.93], [1.63, 6.58, 50.61], [5.5, 6.42, 51.11], [7.87, 3.98, 48.72], [1.56, 11.32, 48.71], [5.71, 11.0, 48.44], [7.94, 9.84, 48.36], [8.0, 2.52, 46.31], [7.95, 8.24, 46.31], [5.95, 6.61, 46.31], [1.45, 6.61, 46.31], [7.95, 9.78, 44.21], [5.82, 11.14, 44.07], [1.56, 11.14, 44.07], [7.99, 4.05, 43.94], [7.96, 8.26, 41.83], [8.0, 2.51, 41.84], [1.69, 6.61, 41.83], [5.71, 6.61, 41.83], [7.99, 4.05, 39.73], [1.56, 11.14, 39.6], [5.82, 11.14, 39.59], [7.95, 9.79, 39.46], [8.0, 2.52, 37.36], [7.95, 8.24, 37.36], [5.95, 6.61, 37.36], [1.45, 6.61, 37.36], [7.95, 9.78, 35.26], [5.82, 11.14, 35.12], [1.56, 11.14, 35.12], [7.99, 4.05, 34.99], [7.96, 8.26, 32.88], [8.0, 2.51, 32.88], [1.69, 6.61, 32.88], [5.71, 6.61, 32.88], [8.0, 4.08, 30.79], [1.44, 11.07, 30.66], [5.73, 11.32, 30.5], [7.78, 9.81, 30.6], [3.66, 7.59, 29.09], [8.1, 8.3, 28.48], [6.11, 6.52, 28.3], [1.39, 6.37, 28.09], [7.69, 9.91, 26.51], [4.62, 5.88, 26.38]], "relaxed_positions_A": [[0.11, 9.72, 7.34], [0.16, 4.65, 7.44], [1.6, 11.31, 8.02], [1.66, 3.08, 8.12], [2.47, 7.18, 8.34], [0.38, 1.44, 9.07], [3.75, 8.82, 9.32], [3.77, 5.61, 9.38], [2.23, 10.38, 9.97], [2.28, 4.01, 10.09], [2.02, 7.48, 12.15], [2.08, 1.14, 12.33], [0.55, 5.89, 12.88], [0.57, 2.69, 13.01], [3.93, 10.07, 13.15], [1.84, 4.33, 13.98], [2.65, 8.43, 14.13], [2.72, 0.15, 14.25], [4.16, 6.88, 14.8], [4.2, 1.75, 14.98], [-0.03, 9.72, 16.96], [0.0, 4.6, 17.14], [1.45, 11.32, 17.69], [1.51, 3.04, 17.81], [2.33, 7.14, 17.95], [0.24, 1.4, 18.79], [3.6, 8.78, 18.93], [3.62, 5.58, 19.06], [2.09, 10.33, 19.61], [2.14, 3.99, 19.79], [1.95, 7.5, 21.9], [1.98, 1.1, 22.13], [0.42, 5.9, 22.51], [0.49, 2.68, 22.71], [3.78, 10.03, 22.99], [1.77, 4.36, 23.55], [2.51, 8.38, 23.92], [2.71, 0.21, 24.08], [4.23, 6.94, 24.48], [4.32, 1.71, 24.59], [4.37, 9.72, 7.34], [4.42, 4.65, 7.44], [5.86, 11.31, 8.02], [5.92, 3.08, 8.12], [6.73, 7.18, 8.34], [4.64, 1.44, 9.07], [8.01, 8.82, 9.32], [8.03, 5.61, 9.38], [6.49, 10.38, 9.97], [6.54, 4.01, 10.09], [6.28, 7.48, 12.15], [6.34, 1.14, 12.33], [4.81, 5.89, 12.88], [4.83, 2.69, 13.01], [8.18, 10.07, 13.15], [6.1, 4.33, 13.98], [6.91, 8.43, 14.13], [6.98, 0.15, 14.25], [8.42, 6.88, 14.8], [8.46, 1.75, 14.98], [4.23, 9.72, 16.96], [4.26, 4.6, 17.14], [5.7, 11.32, 17.69], [5.77, 3.04, 17.81], [6.59, 7.14, 17.95], [4.5, 1.4, 18.79], [7.86, 8.78, 18.93], [7.88, 5.58, 19.06], [6.35, 10.33, 19.61], [6.4, 3.99, 19.79], [6.26, 7.43, 21.75], [6.34, 1.16, 21.86], [4.81, 5.89, 22.48], [4.8, 2.67, 22.58], [8.15, 10.06, 22.76], [6.07, 4.31, 23.58], [6.88, 8.46, 23.85], [6.85, 0.13, 23.79], [8.33, 6.83, 24.49], [8.28, 1.74, 24.72], [0.67, 5.15, 52.32], [3.18, 9.41, 53.13], [3.45, 1.99, 50.12], [3.64, 8.24, 50.92], [5.92, 0.84, 50.61], [1.28, 0.68, 51.11], [3.55, 9.71, 48.72], [5.85, 5.58, 48.7], [1.48, 5.25, 48.43], [3.72, 4.09, 48.36], [3.69, 8.25, 46.3], [3.73, 2.5, 46.31], [1.72, 0.87, 46.3], [5.74, 0.87, 46.3], [3.72, 4.04, 44.2], [1.59, 5.39, 44.06], [5.85, 5.39, 44.06], [3.68, 9.78, 43.93], [3.73, 2.52, 41.83], [3.68, 8.24, 41.83], [5.98, 0.87, 41.83], [1.48, 0.87, 41.83], [3.68, 9.78, 39.73], [5.85, 5.39, 39.59], [1.59, 5.39, 39.59], [3.72, 4.04, 39.46], [3.69, 8.25, 37.35], [3.73, 2.5, 37.35], [1.72, 0.87, 37.35], [5.74, 0.87, 37.35], [3.72, 4.04, 35.25], [1.59, 5.39, 35.11], [5.85, 5.39, 35.11], [3.68, 9.78, 34.98], [3.73, 2.52, 32.87], [3.68, 8.24, 32.88], [5.98, 0.87, 32.87], [1.48, 0.87, 32.87], [3.63, 9.79, 30.77], [5.83, 5.43, 30.59], [1.62, 5.53, 30.5], [3.7, 4.07, 30.62], [7.94, 1.97, 29.0], [3.7, 2.51, 28.55], [1.8, 0.7, 28.32], [5.62, 0.81, 28.12], [2.94, 4.03, 26.67], [1.03, 0.22, 25.86], [4.88, 10.89, 52.32], [7.49, 3.67, 53.13], [7.66, 7.73, 50.12], [7.95, 2.5, 50.92], [1.62, 6.57, 50.61], [5.49, 6.42, 51.11], [7.85, 3.97, 48.72], [1.55, 11.31, 48.7], [5.7, 10.99, 48.43], [7.93, 9.83, 48.36], [7.99, 2.52, 46.3], [7.94, 8.24, 46.31], [5.94, 6.61, 46.3], [1.44, 6.61, 46.3], [7.94, 9.78, 44.2], [5.81, 11.13, 44.06], [1.55, 11.13, 44.06], [7.98, 4.04, 43.93], [7.95, 8.25, 41.83], [7.99, 2.5, 41.83], [1.68, 6.61, 41.83], [5.7, 6.61, 41.83], [7.98, 4.04, 39.73], [1.55, 11.13, 39.59], [5.81, 11.13, 39.59], [7.94, 9.78, 39.46], [7.99, 2.52, 37.35], [7.94, 8.24, 37.35], [5.94, 6.61, 37.35], [1.44, 6.61, 37.35], [7.94, 9.78, 35.25], [5.81, 11.13, 35.11], [1.55, 11.13, 35.11], [7.98, 4.04, 34.98], [7.95, 8.25, 32.87], [7.99, 2.5, 32.88], [1.68, 6.61, 32.87], [5.7, 6.61, 32.87], [8.0, 4.09, 30.78], [1.43, 11.05, 30.64], [5.71, 11.3, 30.5], [7.76, 9.81, 30.59], [3.71, 7.59, 29.07], [8.11, 8.3, 28.48], [6.13, 6.49, 28.26], [1.41, 6.42, 28.08], [7.71, 9.88, 26.45], [4.53, 5.89, 26.42]], "largest_force_eV_per_A": 0.047}, "notes_on_the_results": {"warnings": ["Cu₂CdGeTe₄'s bare levels, and so the dipole, are those of its partly filled plane, and may be far from a real surface's. So may the line-up, where the crystals hardly bond.", "The joined cell has rearranged, moving an atom of Cu in Cu₂CdGeTe₄ by 1.4 Å, and another search could end elsewhere."]}, "run_times": ["structure search with the learned potential PET-MAD and D3 (176 atoms): 391 s on 16 vCPUs (AMD EPYC).", "r²SCAN+rVV10 potentials and edges of a bulk crystal in our DFT code, 2 runs (8 to 20 atoms): 7 to 8 s each on 16 vCPUs (AMD EPYC).", "HSE06 band edges of a bulk crystal in our DFT code, 2 runs (8 to 20 atoms): 20 to 37 s each on 16 vCPUs (AMD EPYC).", "r²SCAN+rVV10 relaxation of a slab in our DFT code, 3 runs (80 to 176 atoms): 68 to 382 s each on 16 vCPUs (AMD EPYC, Intel Xeon).", "r²SCAN+rVV10 single point of a slab in our DFT code, 3 runs (80 to 176 atoms): 108 to 324 s each on 16 vCPUs (AMD EPYC, Intel Xeon)."]}